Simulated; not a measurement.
{"subject": "a clean grain boundary", "material": "RhAl (CsCl type)", "boundary": "Σ57 (227)[1-10] symmetric tilt boundary", "method": "Plane-wave PAW DFT in our DFT code, at 0 K, without vibrations or spin–orbit coupling. The cell is a periodic bicrystal of 136 atoms, with two equivalent boundaries about 14 Å apart. r²SCAN relaxed its atoms (to 0.01 eV/Å, from a shaken start in place of the program's test for saddles) and its third vector, with the other two held at r²SCAN's bulk lattice. The boundary's energy is the bicrystal's excess over the perfect crystal, on the same k-points in the plane. The work of separation is the energy to part one boundary into two faces in the same repeat, so it has no plastic work and no larger reconstruction. The faces are as the cut leaves them, and may keep part of the boundary. r²SCAN relaxed the faces on a coarser mesh, and their energy is on the bicrystal's. The values in PBEsol and RPBE are single points on r²SCAN's structures, scaled evenly to each method's own bulk volume. The bicrystal's mesh has 56 k-points, a Gaussian smearing of 0.15 eV is extrapolated to none, and the smooth cutoff's middle is 450 eV in r²SCAN, 450 eV in PBEsol and 450 eV in RPBE. The search for lower electronic states was on for these energies.", "search": "Potentials only proposed the structures. 531 trials, many with annealing, varied the grains' slide and the boundary's number of atoms, in one coincidence cell alone, at the crystal's own composition. Most ran on the learned potential NEP89, and the learned potential PET-MAD ranked the best. The first two searches, which were independent, ended on the same energy. r²SCAN relaxed 4 candidates, and this is the lowest that ended soundly, or the simplest within 0.003 J/m² plus 0.7% of it. The cut is the weakest that the potential found among 104 flat and wavy ones, with the two weakest compared in r²SCAN.", "lab_check": "Our energies of conducting compounds' boundaries have no lab check, as we found no usable measurement.", "our_tests": "These are of samples from all our crystals. Of 62 boundaries searched again, about three times as long and from other seeds, 4 fell by 3 to 5% in energy and no other by over 1%. In 30, grains 1.7 times as thick changed the energy by 1.3% on average (at most 6.5%), and the excess volume by 0.03 Å (10% of its mean). Relaxing 13 again, with no symmetry and the program's own tolerances and test for saddles, left 12 within 0.5%, while one grain of the other transformed. On six, VASP's r²SCAN was within 3% of our DFT code's in the work of separation, and in the energy within 4%, or 0.003 J/m² for a twin of 0.02.", "doubts": ["Its work of separation is an upper bound, as a larger repeat or a further search may find a weaker cut."], "geometry": {"relation": "The upper grain is the lower one turned by 180° about the boundary's normal.", "disorientation_deg": 44.0, "lower_grain's_directions": {"x": "[1-10]", "y": "[77-4]"}, "r²SCAN_lattice_constants_A": [2.979, 2.979, 2.979], "in_series": ["symmetric tilt about [1-10], at 44.0° (the tilt angle, which is 0° on (001))"]}, "boundary_energy_J_m2": {"r²SCAN": 1.561, "PBEsol": 1.51, "RPBE": 1.317}, "work_of_separation_J_m2": {"r²SCAN": 3.38, "PBEsol": 3.61, "RPBE": 2.78}, "agreement": "The methods agree on the sign of the boundary's energy, and span 16% of r²SCAN's value. The methods agree on the sign of the work of separation, and span 25% of r²SCAN's value.", "r²SCAN_form": {"about": "A bond joins unlike atoms within 3.22 Å, so any between like atoms go uncounted. An atom is disturbed if its nearest shells, of twelve or more atoms, lie, as a root mean square, over a tenth of the shortest bond from their places in either grain. A hole's radius is the distance from its middle to the nearest nucleus. Counts are for one boundary.", "excess_volume_A3_per_A2": 0.43, "repeat_in_coincidence_cells": 1, "repeat's_area_A2": 67.0, "the_boundary's_plane_is": "no mirror or glide plane", "disturbed_atoms_per_nm2": 35.8, "net_bonds_missing_per_nm2": 9.0, "bonds_cut_in_separation_per_nm2": 34.3, "shortest_distances_A": {"bicrystal": {"Al–Al": 2.64, "Al–Rh": 2.4, "Rh–Rh": 2.58}, "bulk": {"Al–Al": 2.98, "Al–Rh": 2.58, "Rh–Rh": 2.98}}, "roomiest_hole's_radius_A": {"bicrystal": 2.15, "bulk": 1.67}}, "r²SCAN_sites": {"about": "The 12 most disturbed of the boundary's unlike sites, and then the bulk's.", "columns": ["element", "height_over_the_boundary_A", "in_each_repeat", "bonds", "shortest_bond_A", "mean_bond_A", "voronoi_volume_A3", "bader_charge_e"], "rows": [["Al", 0.14, 1, 7, 2.4, 2.49, 12.4, 2.06], ["Al", 0.14, 1, 7, 2.52, 2.54, 13.5, 1.96], ["Rh", 0.15, 1, 7, 2.45, 2.49, 12.9, -3.12], ["Rh", 0.14, 1, 8, 2.47, 2.64, 14.5, -2.29], ["Al", 0.16, 1, 9, 2.45, 2.84, 16.3, 1.86], ["Al", 0.38, 1, 8, 2.6, 2.9, 17.7, 1.63], ["Rh", 0.56, 1, 8, 2.52, 2.79, 16.3, -1.29], ["Rh", -1.21, 1, 7, 2.48, 2.59, 14.2, -2.23], ["Al", -1.17, 1, 7, 2.49, 2.61, 14.1, 2.02], ["Al", -1.3, 1, 7, 2.54, 2.62, 15.0, 1.9], ["Rh", -1.14, 1, 7, 2.43, 2.54, 13.0, -2.19], ["Rh", 1.44, 1, 7, 2.43, 2.54, 13.0, -2.14], ["Rh", "bulk", null, 8, 2.58, 2.58, 13.2, -2.15], ["Al", "bulk", null, 8, 2.58, 2.58, 13.2, 2.15]]}, "r²SCAN_other_forms": [{"repeat_in_coincidence_cells": 1, "boundary_energy_J_m2": 1.573, "excess_volume_A3_per_A2": 0.45}, {"repeat_in_coincidence_cells": 1, "boundary_energy_J_m2": 1.852, "excess_volume_A3_per_A2": 0.42}], "r²SCAN_structure": {"about": "The relaxed bicrystal, in Cartesian Å. One boundary lies at z = 13.85, and the other at about 0.", "cell": [[4.212, 0.0, 0.0], [-2.106, 15.901, 0.0], [0.0, 0.0, 27.695]], "atoms": ["Al 1.05 10.76 0.14", "Rh -1.05 15.30 0.14", "Al 1.05 1.87 0.14", "Rh 3.16 6.18 0.15", "Al 3.16 3.73 0.16", "Al -1.05 12.71 0.38", "Rh 1.05 8.27 0.56", "Rh 3.16 1.33 1.44", "Al 1.05 5.73 1.46", "Rh -1.05 10.26 1.52", "Al 1.05 14.67 1.57", "Al 3.16 7.77 2.02", "Rh 1.05 3.27 2.10", "Rh 1.05 12.21 2.20", "Al 1.05 0.67 2.61", "Al 1.05 9.63 2.79", "Rh 3.16 5.18 2.82", "Rh -1.05 14.09 2.99", "Al 3.16 2.72 3.44", "Rh 1.05 7.16 3.52", "Al -1.05 11.61 3.59", "Rh 3.16 0.13 3.98", "Al 1.05 4.64 4.20", "Rh -1.05 9.08 4.27", "Al 1.05 13.53 4.40", "Rh 1.05 2.09 4.81", "Al 3.16 6.58 4.89", "Rh 1.05 11.02 5.02", "Al -1.05 15.46 5.27", "Rh 3.16 4.06 5.59", "Al 1.05 8.51 5.65", "Rh -1.05 12.96 5.80", "Al 3.16 1.53 6.14", "Rh 1.05 6.01 6.32", "Al -1.05 10.45 6.40", "Rh 1.05 14.91 6.65", "Al 1.05 3.49 6.96", "Rh 3.16 7.94 7.07", "Al 1.05 12.39 7.18", "Rh 1.05 0.97 7.50", "Al 3.16 5.44 7.74", "Rh 1.05 9.88 7.79", "Al -1.05 14.34 8.01", "Rh 3.16 2.92 8.34", "Al 1.05 7.36 8.48", "Rh -1.05 11.82 8.56", "Al 3.16 0.42 8.88", "Rh 1.05 4.87 9.11", "Al -1.05 9.30 9.23", "Rh 1.05 13.77 9.35", "Al 1.05 2.34 9.75", "Rh 3.16 6.80 9.89", "Al 1.05 11.22 9.95", "Rh -1.05 15.73 10.16", "Rh 1.05 8.72 10.58", "Al 3.16 4.27 10.58", "Al -1.05 13.14 10.72", "Rh 3.16 1.77 11.13", "Rh -1.05 10.67 11.32", "Al 1.05 6.27 11.36", "Al 1.05 15.20 11.53", "Rh 1.05 3.69 11.92", "Rh 1.05 12.58 12.06", "Al -1.05 8.11 12.16", "Al 1.05 1.23 12.55", "Rh 3.16 5.65 12.63", "Al 1.05 10.06 12.68", "Rh -1.05 14.55 12.71", "Al 1.05 5.14 13.98", "Rh 3.16 0.60 13.98", "Al 1.05 14.03 13.99", "Rh -1.05 9.72 14.00", "Al -1.05 12.17 14.01", "Al 3.16 3.19 14.23", "Rh 1.05 7.63 14.41", "Rh -1.05 14.57 15.29", "Al 1.05 10.18 15.31", "Rh 3.16 5.64 15.36", "Al 1.05 1.23 15.42", "Al -1.05 8.13 15.87", "Rh 1.05 12.63 15.95", "Rh 1.05 3.70 16.05", "Al 1.05 15.23 16.46", "Al 1.05 6.27 16.64", "Rh -1.05 10.73 16.67", "Rh 3.16 1.81 16.83", "Al -1.05 13.18 17.28", "Rh 1.05 8.74 17.37", "Al 3.16 4.30 17.44", "Rh -1.05 15.77 17.83", "Al 1.05 11.26 18.04", "Rh 3.16 6.82 18.11", "Al 1.05 2.37 18.25", "Rh 1.05 13.81 18.65", "Al -1.05 9.32 18.74", "Rh 1.05 4.88 18.87", "Al 3.16 0.44 19.12", "Rh -1.05 11.84 19.44", "Al 1.05 7.39 19.50", "Rh 3.16 2.94 19.65", "Al -1.05 14.37 19.99", "Rh 1.05 9.89 20.17", "Al 3.16 5.46 20.25", "Rh 1.05 0.99 20.50", "Al 1.05 12.41 20.81", "Rh -1.05 7.97 20.92", "Al 1.05 3.51 21.03", "Rh 1.05 14.93 21.34", "Al -1.05 10.46 21.59", "Rh 1.05 6.02 21.63", "Al 3.16 1.56 21.86", "Rh -1.05 12.98 22.19", "Al 1.05 8.54 22.32", "Rh 3.16 4.08 22.40", "Al -1.05 15.48 22.73", "Rh 1.05 11.04 22.96", "Al 3.16 6.60 23.08", "Rh 1.05 2.13 23.19", "Al 1.05 13.56 23.59", "Rh -1.05 9.10 23.74", "Al 1.05 4.68 23.80", "Rh 3.16 0.17 24.01", "Rh 1.05 7.18 24.42", "Al -1.05 11.63 24.43", "Al 3.16 2.76 24.57", "Rh -1.05 14.13 24.98", "Rh 3.16 5.23 25.17", "Al 1.05 9.63 25.21", "Al 1.05 0.70 25.37", "Rh 1.05 12.21 25.77", "Rh 1.05 3.32 25.91", "Al 3.16 7.80 26.00", "Al 1.05 14.67 26.40", "Rh -1.05 10.25 26.48", "Al 1.05 5.84 26.52", "Rh 3.16 1.36 26.55"]}, "run_times": ["search for the boundary's low forms, on the learned potential NEP89 (in LAMMPS) and the learned potential PET-MAD, 2 runs: 611 to 764 s each on 16 vCPUs (AMD EPYC).", "r²SCAN relaxation of the bulk, in our DFT code (2 atoms): 17 s on 16 vCPUs (AMD EPYC).", "r²SCAN relaxation of one form of the boundary, with single points of it and of the perfect crystal, in our DFT code, 4 runs (132 to 136 atoms): 163 to 262 s each on 32 vCPUs (AMD EPYC).", "r²SCAN single points of the bicrystal and the perfect crystal, in our DFT code, 3 runs (132 to 136 atoms): 1,126 to 1,339 s each on 32 vCPUs (AMD EPYC).", "search for the weakest cut, on the learned potential PET-MAD (136 atoms): 113 s on 16 vCPUs (AMD EPYC).", "r²SCAN relaxation and single point of the cleaved cell, in our DFT code, 2 runs (136 atoms): 2,050 to 2,811 s each on 32 vCPUs (AMD EPYC, Intel Xeon).", "PBEsol relaxation of the bulk, in our DFT code (2 atoms): 13 s on 16 vCPUs (AMD EPYC).", "PBEsol single points of the bicrystal and the perfect crystal, in our DFT code (136 atoms): 292 s on 32 vCPUs (AMD EPYC).", "PBEsol single point of the cleaved cell, in our DFT code (136 atoms): 701 s on 32 vCPUs (Intel Xeon).", "RPBE relaxation of the bulk, in our DFT code (2 atoms): 14 s on 16 vCPUs (AMD EPYC).", "RPBE single points of the bicrystal and the perfect crystal, in our DFT code (136 atoms): 265 s on 32 vCPUs (AMD EPYC).", "RPBE single point of the cleaved cell, in our DFT code (136 atoms): 459 s on 32 vCPUs (Intel Xeon)."]}